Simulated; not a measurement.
{"formula": "Pd2AsO4", "space_group": "P-1", "property": "magnetic ground state among collinear orders", "method": {"name": "r²SCAN", "program": "dft", "known_error": "On oxides and halides that come out as metals without a U in our tests, it told rightly whether a magnet has a net moment or is an antiferromagnet in 25 of 44, and gave moments to 32 of 38 that have no magnetic order. Its competing phases and elements may have used any of our builds. Put on one zero, their energies agreed within 0.13 meV per atom in nine of ten, but about one magnetic run in fifty ended in another state."}, "notes": ["The moments are spins alone, and a site's is that within a sphere whose radius is about 0.4 of its atom's shortest bond.", "A label such as Pd1 counts that element's sites, in the structure's order.", "The polarisation is averaged over about 0.1 eV.", "Without a U, r²SCAN can turn an insulating oxide or halide with moments into a metal.", "r²SCAN can give a metal moments that are too large, or that the real one lacks, and can choose the wrong order."], "caution": "Some of these results are doubtful; see the notes after them.", "values": {"magnetic_order": "ferromagnetic", "kind_of_order_is_decided_in_this_method": false, "net_moment_μB_per_formula_unit": 0.39, "magnetisation_T": 0.05, "site_moments_μB": {"Pd1": 0.46, "Pd2": -0.03, "Pd4": 0.04, "O1": 0.08, "O4": 0.03}, "spin_polarisation_at_fermi_level_percent": 75, "list_of_orders": [{"order": "parallel spins", "energy_meV_per_magnetic_atom": 0}, {"order": "spins opposed in none of the Pd1–Pd1 pairs at 5.49 Å, none at 6.17 Å and all at 6.67 Å", "energy_meV_per_magnetic_atom": 5.1}, {"order": "spins opposed in none of the Pd1–Pd1 pairs at 5.49 Å, all at 6.17 Å and all at 6.67 Å", "energy_meV_per_magnetic_atom": 6.1}, {"order": "spins opposed in all of the Pd1–Pd1 pairs at 5.49 Å, all at 6.17 Å and all at 6.67 Å", "energy_meV_per_magnetic_atom": 7.4}]}, "structure": {"cell": {"a": 5.491, "b": 6.173, "c": 6.673, "alpha": 115.12, "beta": 98.34, "gamma": 108.93}, "sites": [["Pd", "1a", 0, 0, 0], ["Pd", "1b", 0, 0, 0.5], ["Pd", "1c", 0, 0.5, 0], ["Pd", "1e", 0.5, 0.5, 0], ["As", "2i", 0.3388, 0.6803, 0.6888], ["O", "2i", 0.0377, 0.6383, 0.7728], ["O", "2i", 0.1223, 0.8869, 0.2245], ["O", "2i", 0.3273, 0.3627, 0.6542], ["O", "2i", 0.4016, 0.1729, 0.02]], "relaxed_in": "r²SCAN", "starting_structure": "a guess, made by putting other elements into another crystal's structure, and relaxing or resizing it with learned potentials"}, "ground_state": {"method": "r²SCAN", "program": "dft", "energy_above_hull_meV_per_atom": 135}, "notes_on_the_results": {"notes": ["By their coarse meshes of k-points, the list's energies can be several meV off.", "The magnetic order is undecided, since the lowest states are too close to rank with confidence. One of them has opposed spins and no net moment, and the values are for another.", "This is the lowest state found from 15 collinear starts. The list's distances and energies, per magnetic atom, are from rougher runs with fewer k-points, on the structure relaxed from parallel spins. With the two compared states relaxed and with the full k-points, the best other state (spins opposed in none of the pairs at 5.49 Å, all at 6.17 Å and all at 6.67 Å) lies 2.6 meV per magnetic atom higher. The list leaves out further states, from +9.0 up. The atoms that count as magnetic here are 1/4 of the Pd."]}}